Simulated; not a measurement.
{"formula": "Y2S6O21", "space_group": "P-1", "property": "Bader charges", "method": {"name": "r²SCAN, with Bader's analysis of the density", "program": "our DFT code", "known_error": "In our tests on over 100 crystals, our DFT code's and VASP's mean charges of an element differed by 0.01 e in the median, and by about 0.3 e at most, in perchlorates, where our DFT code's match a calculation with all the electrons."}, "notes": ["Sites are numbered by element in the order of the structure's list, and are given only where an element's atoms differ by 0.05 e or more.", "A Bader charge is not an oxidation state: in a salt it's usually smaller, and in an alloy it also counts how the atoms share the space.", "Our own script averages the atoms' charges, and gives any maximum of the density on a bond between two like atoms of a non-metal or metalloid to those atoms.", "The remaining notes are on the crystal's structure and ground state.", "The gap in r²SCAN is typically 20 to 30% too narrow, by our tests."], "structure": {"cell": {"a": 6.557, "b": 10.045, "c": 11.515, "alpha": 90.4, "beta": 95.43, "gamma": 93.85}, "sites": [["Y", "2i", 0.0805, 0.0918, 0.2598], ["Y", "2i", 0.3284, 0.413, 0.7191], ["S", "2i", 0.0706, 0.8093, 0.4489], ["S", "2i", 0.1485, 0.4413, 0.2368], ["S", "2i", 0.1817, 0.1634, 0.9309], ["S", "2i", 0.1921, 0.6647, 0.9096], ["S", "2i", 0.4353, 0.07, 0.7695], ["S", "2i", 0.4529, 0.7003, 0.5371], ["O", "2i", -0.0094, 0.9186, 0.1263], ["O", "2i", 0.0045, 0.5073, 0.6948], ["O", "2i", 0.0399, 0.422, 0.1073], ["O", "2i", 0.0246, 0.8135, 0.569], ["O", "2i", 0.09, 0.2549, 0.6305], ["O", "2i", 0.1488, 0.9364, 0.4058], ["O", "2i", 0.1683, 0.7778, 0.8316], ["O", "2i", 0.1928, 0.1653, 0.0556], ["O", "2i", 0.2101, 0.3104, 0.2735], ["O", "2i", 0.2106, 0.2938, 0.8789], ["O", "2i", 0.2169, 0.6957, 0.0305], ["O", "2i", 0.2512, 0.0065, 0.7081], ["O", "2i", 0.2477, 0.709, 0.4423], ["O", "2i", 0.3233, 0.534, 0.2261], ["O", "2i", 0.3306, 0.5711, 0.8693], ["O", "2i", 0.3853, 0.0852, 0.9053], ["O", "2i", 0.3759, 0.6227, 0.6312], ["O", "2i", 0.3931, 0.0126, 0.2189], ["O", "2i", 0.4237, 0.3757, 0.5342], ["O", "2i", 0.4687, 0.1666, 0.4331], ["O", "2i", 0.4864, 0.2043, 0.7316]], "relaxed_in": "r²SCAN", "starting_structure": "a guess, made by putting other elements into another crystal's structure, and relaxing or resizing it with learned potentials"}, "values": {"mean_charges_e": {"Y": 2.44, "S": 4.03, "O": -1.38}, "charges_of_unlike_sites_e": {"S1": 4.09, "S2": 4.07, "S3": 4.02, "S4": 3.95, "S5": 4.04, "S6": 4.01, "O1": -1.41, "O2": -1.41, "O3": -1.26, "O4": -1.42, "O5": -1.42, "O6": -1.41, "O7": -1.41, "O8": -1.4, "O9": -1.41, "O10": -1.41, "O11": -1.35, "O12": -1.4, "O13": -1.3, "O14": -1.4, "O15": -1.4, "O16": -1.27, "O17": -1.41, "O18": -1.41, "O19": -1.42, "O20": -1.37, "O21": -1.4}, "mean_basin_volumes_Å3": {"Y": 12.2, "S": 3.6, "O": 15.3}}, "ground_state": {"method": "r²SCAN", "program": "our DFT code", "energy_above_hull_meV_per_atom": 0, "magnetic_order": "none"}, "notes_on_the_results": {"notes": ["The basins leave out 2% of the cell, where the density is under 0.001 electrons per bohr³."]}, "run_times": {"this_property": ["Our DFT code, r²SCAN single point with Bader charges (58 atoms, 60 k-points): 48 s on 16 vCPUs (AMD EPYC)."]}}